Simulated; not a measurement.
{"series": "Core-level shifts of the host's atoms around a guest on a site of O next to an interstitial H in monoclinic ZrO₂", "what_changes": "the guest and the charge, and with them at times the shape or the kind of site", "about": "These values are gathered from the members' own records, and the series may have further members that aren't given here. A pair of members is compared in the methods that have both. The methods disagree on it if two put it in opposite orders, each by more than any stated margin, and it's otherwise too close to tell if one is within that margin. Signs are counted likewise. A percentage is null where the mean size is within the margin. Agreement between methods doesn't show that they're right.", "quantities": [{"quantity": "the Zr 3d shift of the defect's own Zr, or else of the one whose bonds it changes most, or if our count of bonds finds none, of the one within 5.5 Å that has the largest initial-state shift, against its own site in the perfect crystal (or, if it's on none, the mean of the sites), in eV", "methods_and_checks": ["Each is a ΔSCF shift in VASP, with a whole core hole, on r²SCAN's structure in a cell of 144 sites, and is positive for a higher binding energy. A small v is a vacancy. This method missed its lab check: r²SCAN's shifts of hosts' atoms were a mean 56% off those measured for the same bonds at surfaces, at interfaces and in films, mostly too large at charged defects and too small at neutral ones, and its shifts of guests were 89% off. That of Si–H in silicon had the wrong sign, and no metal's line was checked."], "members": [{"member": "C_O–H_i(+1)", "note": "The Zr is on or near a site of its own, 2.2 Å from the nearest part of the defect, and has 6 O at 2.08 to 2.23 Å and 1 C at 2.20 Å. The empty site of O is of kind 2 of 2, which has 3 Zr at 2.05 to 2.16 Å in the perfect crystal. Another Zr's initial-state shift in r²SCAN is the other way, +0.41 eV against this one's -0.35.", "r²SCAN": -0.62, "HSE06": -0.68, "PBEsol": -0.56}, {"member": "C_O–H_i(+3)", "note": "The Zr is on or near a site of its own, 2.2 Å from the nearest part of the defect, and has 6 O at 2.09 to 2.17 Å and 1 C at 2.24 Å. The empty site of O is of kind 2 of 2, which has 3 Zr at 2.05 to 2.16 Å in the perfect crystal.", "r²SCAN": -0.1, "HSE06": -0.12, "PBEsol": -0.08}, {"member": "C_O–H_i(-1)", "note": "The Zr is on or near a site of its own, 2.2 Å from the nearest part of the defect, and has 6 O at 2.04 to 2.34 Å, 1 C at 2.19 Å and 1 H at 2.22 Å. The site of O that holds C is of kind 1 of 2, which has 4 Zr at 2.15 to 2.27 Å in the perfect crystal.", "r²SCAN": -0.99, "HSE06": -1.04, "PBEsol": -0.92}, {"member": "Cl_O–H_i(+2)", "note": "The Zr is on or near a site of its own, 2.7 Å from the nearest part of the defect, and has 6 O at 2.04 to 2.27 Å and 1 Cl at 2.68 Å. A list of an atom's neighbours stops at twelve or fourteen, and may skip mere contacts, so more atoms can lie within its range of lengths. The site of O that holds Cl is of kind 2 of 2, which has 3 Zr at 2.05 to 2.16 Å in the perfect crystal.", "r²SCAN": 0.52, "HSE06": 0.55, "PBEsol": 0.49}, {"member": "Cl_O–H_i(0)", "note": "The Zr is on or near a site of its own, 2.1 Å from the nearest part of the defect, and has 6 O at 2.05 to 2.35 Å, 1 H at 2.14 Å and 1 Cl at 2.77 Å. The empty site of O is of kind 2 of 2, which has 3 Zr at 2.05 to 2.16 Å in the perfect crystal. Another Zr's initial-state shift in r²SCAN is the other way, -0.27 eV against this one's +0.33.", "r²SCAN": 0.16, "HSE06": 0.17, "PBEsol": 0.12}, {"member": "F_O–H_i(0)", "note": "The Zr is on or near a site of its own, 2.0 Å from the nearest part of the defect, and has 1 H at 2.01 Å, 6 O at 2.10 to 2.26 Å and 1 F at 2.20 Å. The site of O that holds F is of kind 2 of 2, which has 3 Zr at 2.05 to 2.16 Å in the perfect crystal.", "r²SCAN": -0.09, "HSE06": -0.12, "PBEsol": -0.09}, {"member": "N_O–H_i(+2)", "note": "The Zr is on or near a site of its own, 2.3 Å from the nearest part of the defect, and has 6 O at 2.10 to 2.23 Å and 1 N at 2.30 Å. The site of O that holds N is of kind 2 of 2, which has 3 Zr at 2.05 to 2.16 Å in the perfect crystal.", "r²SCAN": 0.29, "HSE06": 0.3, "PBEsol": 0.28}, {"member": "N_O–H_i(0)", "note": "The Zr is on or near a site of its own, 2.1 Å from the nearest part of the defect, and has 6 O at 2.09 to 2.23 Å, 1 N at 2.13 Å and 1 H at 2.39 Å. The site of O that holds N is of kind 2 of 2, which has 3 Zr at 2.05 to 2.16 Å in the perfect crystal.", "r²SCAN": -0.24, "HSE06": -0.26, "PBEsol": -0.23}], "agreement": {"margin": 0.1, "all methods": {"on_each_member's_sign": {"agree": 6, "disagree": 0, "too_close_to_tell": 2}, "on_each_pair's_order": {"agree": 27, "disagree": 0, "too_close_to_tell": 1}}, "HSE06 against r²SCAN": {"on_each_member's_sign": {"agree": 6, "disagree": 0, "too_close_to_tell": 2}, "on_each_pair's_order": {"agree": 27, "disagree": 0, "too_close_to_tell": 1}, "mean_difference": -0.0163, "mean_absolute_difference_as_percent_of_the_mean_size": 7.6, "mean_absolute_difference_in_changes_between_members_as_percent_of_their_mean_size": 6.4}, "PBEsol against r²SCAN": {"on_each_member's_sign": {"agree": 6, "disagree": 0, "too_close_to_tell": 2}, "on_each_pair's_order": {"agree": 27, "disagree": 0, "too_close_to_tell": 1}, "mean_difference": 0.01, "mean_absolute_difference_as_percent_of_the_mean_size": 8.0, "mean_absolute_difference_in_changes_between_members_as_percent_of_their_mean_size": 8.1}}}, {"quantity": "the O 1s shift of any O that is bonded to H, or else of the defect's own O, or else of the one whose bonds it changes most, or if our count of bonds finds none, of the one within 5.5 Å that has the largest initial-state shift, against its own site in the perfect crystal (or, if it's on none, the mean of the sites), in eV", "methods_and_checks": ["Each is a ΔSCF shift in VASP, with a whole core hole, on r²SCAN's structure in a cell of 144 sites, and is positive for a higher binding energy. A small v is a vacancy. This method missed its lab check: r²SCAN's shifts of hosts' atoms were a mean 56% off those measured for the same bonds at surfaces, at interfaces and in films, mostly too large at charged defects and too small at neutral ones, and its shifts of guests were 89% off. That of Si–H in silicon had the wrong sign, and no metal's line was checked."], "members": [{"member": "C_O–H_i(+1)", "note": "The O is on or near a site of its own, 1.5 Å from the nearest part of the defect, and has 1 C at 1.50 Å and 3 Zr at 2.18 to 2.23 Å. The empty site of O is of kind 2 of 2, which has 3 Zr at 2.05 to 2.16 Å in the perfect crystal.", "r²SCAN": 1.9, "HSE06": 1.93, "PBEsol": 1.89}, {"member": "C_O–H_i(+3)", "note": "The O is on or near a site of its own, 1.5 Å from the nearest part of the defect, and has 1 C at 1.46 Å and 3 Zr at 2.17 to 2.30 Å. The empty site of O is of kind 2 of 2, which has 3 Zr at 2.05 to 2.16 Å in the perfect crystal.", "r²SCAN": 2.42, "HSE06": 2.5, "PBEsol": 2.39}, {"member": "C_O–H_i(-1)", "note": "The O is on or near a site of its own, 2.7 Å from the nearest part of the defect, and has 4 Zr at 2.11 to 2.34 Å. It was chosen for its initial-state shift. The site of O that holds C is of kind 1 of 2, which has 4 Zr at 2.15 to 2.27 Å in the perfect crystal.", "r²SCAN": -0.33, "HSE06": -0.35, "PBEsol": -0.31}, {"member": "Cl_O–H_i(+2)", "note": "The O is on or near a site of its own, 1.0 Å from the nearest part of the defect, and has 1 H at 0.98 Å, 3 Zr at 2.25 to 2.28 Å, 2 O at 2.57 to 2.72 Å and 1 Cl at 2.64 Å. A list of an atom's neighbours stops at twelve or fourteen, and may skip mere contacts, so more atoms can lie within its range of lengths. The site of O that holds Cl is of kind 2 of 2, which has 3 Zr at 2.05 to 2.16 Å in the perfect crystal.", "r²SCAN": 2.34, "HSE06": 2.41, "PBEsol": 2.17}, {"member": "Cl_O–H_i(0)", "note": "The O is on or near a site of its own, 4.2 Å from the nearest part of the defect, and has 4 Zr at 2.05 to 2.29 Å. It was chosen for its initial-state shift. The empty site of O is of kind 2 of 2, which has 3 Zr at 2.05 to 2.16 Å in the perfect crystal. Another O's initial-state shift in r²SCAN is the other way, -0.23 eV against this one's +0.29.", "r²SCAN": 0.31, "HSE06": 0.32, "PBEsol": 0.29}, {"member": "F_O–H_i(0)", "note": "The O is on or near a site of its own, 4.0 Å from the nearest part of the defect, and has 4 Zr at 2.08 to 2.30 Å. It was chosen for its initial-state shift. The site of O that holds F is of kind 2 of 2, which has 3 Zr at 2.05 to 2.16 Å in the perfect crystal. Another O's initial-state shift in r²SCAN is the other way, -0.21 eV against this one's +0.22.", "r²SCAN": 0.24, "HSE06": 0.24, "PBEsol": 0.23}, {"member": "N_O–H_i(+2)", "note": "The O is on or near a site of its own, 1.5 Å from the nearest part of the defect, and has 1 N at 1.48 Å and 3 Zr at 2.23 to 2.28 Å. The site of O that holds N is of kind 2 of 2, which has 3 Zr at 2.05 to 2.16 Å in the perfect crystal.", "r²SCAN": 2.85, "HSE06": 2.94, "PBEsol": 2.78}, {"member": "N_O–H_i(0)", "note": "The O is on or near a site of its own, 2.6 Å from the nearest part of the defect, and has 4 Zr at 2.13 to 2.28 Å and 1 N at 2.60 Å. It was chosen for its initial-state shift. The site of O that holds N is of kind 2 of 2, which has 3 Zr at 2.05 to 2.16 Å in the perfect crystal.", "r²SCAN": -0.14, "HSE06": -0.14, "PBEsol": -0.13}], "agreement": {"margin": 0.1, "all methods": {"on_each_member's_sign": {"agree": 8, "disagree": 0}, "on_each_pair's_order": {"agree": 26, "disagree": 0, "too_close_to_tell": 2}}, "HSE06 against r²SCAN": {"on_each_member's_sign": {"agree": 8, "disagree": 0}, "on_each_pair's_order": {"agree": 26, "disagree": 0, "too_close_to_tell": 2}, "mean_difference": 0.0325, "mean_absolute_difference_as_percent_of_the_mean_size": 2.8, "mean_absolute_difference_in_changes_between_members_as_percent_of_their_mean_size": 3.3}, "PBEsol against r²SCAN": {"on_each_member's_sign": {"agree": 8, "disagree": 0}, "on_each_pair's_order": {"agree": 26, "disagree": 0, "too_close_to_tell": 2}, "mean_difference": -0.035, "mean_absolute_difference_as_percent_of_the_mean_size": 3.2, "mean_absolute_difference_in_changes_between_members_as_percent_of_their_mean_size": 4.2}}}]}